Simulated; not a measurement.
{"material": "Pm-3m LaPd₃(100) on I-42d MgGeAs₂(001)", "family": "metals on semiconductors and insulators", "design": {"substrate": "MgGeAs2", "film": "LaPd3", "fit": 1}, "method": "One abrupt interface between two stoichiometric slabs in vacuum, at 0 K, with the film strained to the substrate. Indices are on the axes of each space group's standard setting. Each crystal was relaxed beforehand in r²SCAN+rVV10 in VASP. The learned potential PET-MAD ranked its faces and endings, and with D3 chose the arrangement, and but for magnetic metals and some other magnets set the film's thinning and inner displacements and each slab's far face, which DFT holds as they are. r²SCAN+rVV10 in our DFT code (PAW, 480 eV, dipole correction) relaxed up to 6 Å on each side of the interface, and the same atoms of each slab alone, for up to three pairs of endings. The values are those of the pair with the highest work of separation less the cost of its two cuts, which is the potential's less what the bare slabs gain in DFT. Band edges are those of the unstrained bulk crystals in HSE06, plus any spin–orbit shift from r²SCAN in VASP, lined up by the atoms' potentials in each slab's middle, and followed to the interface along any field there.", "check_against_measurements": {"summary": "The barriers were compared with published measurements on 249 pairs, whatever face was measured and with a pair's two barriers related by its measured gap, and were 0.45 eV off for electrons and 0.53 for holes (root mean square), with the largest misses on wide gaps. Their differences between two substrates under one metal beat predicting none, though for electrons only narrowly without the gaps of over 5 eV, but those between two metals on one substrate didn't: they were 0.44 eV off against 0.38, though 70% of those measured at 0.2 eV or more had the right sign. The works were compared with those of 62 pairs, mostly from liquid drops on ceramics or glass and then raised by 28% (the median by which the solid metals' calculated surface energies exceed their liquids' measured surface tensions), and were 0.76 J/m² too high on average, most of all on nitrides, SiC and diamond, and their differences were worse than predicting none (1.04 against 0.54 J/m²). The dipole is unchecked. Where two metals' barriers were calculated to differ by 0.65 eV or more, the measured difference was typically a third of that, so a ranking of metals is the calculation's, and may not hold in real contacts. The 25 electron barriers that were calculated at 0.6 eV or less, with 1.5 eV or more for holes, were 0.5 eV too low on average. About a fifth of the library was added after this comparison: most of its magnets, ordered alloys and semimetals, every crystal of over 24 atoms, and those with Pr, Nd or a noble gas. Eleven electron barriers with those metals, seven of them Cr's, were then 0.77 eV off, or 0.43 without Cr on BN, which was 2.2 eV too low. Three more were stopped unfinished.", "properties": {"electron barrier": {"bar": "missed, with an error in a change of substrate of 0.63 eV, against a bar of 0.40 and 1.31 for predicting no change", "least_change_taken_as_resolved": "0.65 eV"}, "hole barrier": {"bar": "missed, with an error in a change of substrate of 0.80 eV, against a bar of 0.40 and 1.71 for predicting no change", "least_change_taken_as_resolved": "0.8 eV"}}, "failed": {"a barrier's change between two metals on one substrate": "an error of 0.44 eV, against a bar of 0.40 and 0.38 for predicting no change", "work of separation": "an error in a change of 1.04 J/m², against a bar of 0.45 and 0.54 for predicting no change"}}, "known_limit": "Against measurements of liquid metals on crystals with a gap, this method's works of separation did worse than predicting no change. They are those of ideal, clean faces, and can be many times the measured ones, above all on diamond, SiC and nitrides. Our DFT code often warns that a k-mesh, which is shifted off Γ, lacks the crystal's symmetry. For 107 bulk crystals with that warning, the HSE06 gaps were within 0.1 eV of VASP's. Its effect on the slabs is untested.", "warnings": ["Nothing tests how far the two crystals would react in time, or whether this interface could be grown. Other faces, endings or oxygen contents can give very different values."], "caution": "Some of these results are doubtful; see the notes after them.", "substrate": {"formula": "MgGeAs2", "space_group": "I-42d", "lattice_lengths_A": [5.944, 5.944, 11.071], "face": "(001)", "cells_in_the_ending": 1, "outer_planes_before_relaxing": "As, MgGe at 1.4 Å, As₂ at 2.8 Å (the cut goes through a plane of As₂, and leaves it partly filled, with As)", "on_the_relaxed_bare_face": "each element's outermost atom lies at a depth of 0.0 Å for As, 1.2 Å for Mg and 1.6 Å for Ge", "hse06_gap_eV": 1.51, "r2scan_rvv10_gap_without_spin_orbit_coupling_eV": 1.25, "spin_orbit_coupling_included": true, "bare_ionisation_energy_eV": 5.52, "bare_electron_affinity_eV": 4.0}, "film": {"formula": "LaPd3", "space_group": "Pm-3m", "lattice_lengths_A": [4.184, 4.184, 4.184], "face": "(100)", "cells_in_the_ending": 1, "outer_planes_before_relaxing": "Pd₂, LaPd at 2.1 Å", "on_the_relaxed_bare_face": "each element's outermost atom lies at a depth of 0.0 Å for Pd and 1.9 Å for La", "note": "The lattice lengths are the unstrained crystal's, and the bare levels the strained film's.", "bare_work_function_eV": 4.84}, "fit": "2 cells of LaPd₃(100) on 1 of MgGeAs₂(001), with [01-1] along [100], in 35.3 Å² and 56 atoms; the film is strained by +0.5% and +0.5% in the plane and −0.4% along its normal", "values": {"electron_barrier_eV": 1.0, "hole_barrier_eV": 0.51, "work_of_separation_J_per_m2": 2.73, "shortest_distance_across_A": 2.4, "interface_dipole_eV": -0.16}, "standard_errors": {}, "definitions": {"electron_barrier_eV": "The substrate's conduction edge less the Fermi level.", "hole_barrier_eV": "The Fermi level less the substrate's valence edge.", "work_of_separation_J_per_m2": "The energy to part the interface into two relaxed slabs, with the film still strained.", "shortest_distance_across_A": "The shortest distance between an atom of the substrate and one of the film.", "interface_dipole_eV": "How far joining raises the film's levels against the substrate's, from where a common vacuum level puts them."}, "search": ["the learned potential PET-MAD, with D3's dispersion, relaxed 32 placings of 2 pairs of endings, and has a work of separation of 2.82 J/m² for this one", "MgGeAs₂ ends, before relaxing and in one cell of its face, in As, MgGe at 1.4 Å, As₂ at 2.8 Å (the cut goes through a plane of As₂, and leaves it partly filled, with As)", "LaPd₃ ends, before relaxing and in one cell of its face, in Pd₂, LaPd at 2.1 Å"], "other_endings": ["in the same DFT with LaPd₃ ending in LaPd, Pd₂ at 2.1 Å, which ranks 0.52 J/m² behind: electron barrier 0.96 eV, hole barrier 0.56 eV, dipole −1.87 eV and work of separation 2.22 J/m², with a bare work function of 3.09 eV for LaPd₃ and Pd–As nearest across (its joined cell's furthest atom, of Mg, moved 0.89 Å; less sure, for the start of a reaction or of mixing)"], "bonding": "shortest distance across 2.40 Å (Pd–As, the film's atom first); contacts within 1.17 times their covalent radii and 0.7 Å of both atoms' shortest: Pd–As 11.3 per nm² at 2.40–2.48 Å, Pd–Ge 11.3 per nm² at 2.58–2.76 Å, Pd–Mg 11.3 per nm² at 2.76–2.79 Å", "structure": {"cell_A": [[5.944, 0.0, 0.0], [0.0, 5.944, 0.0], [0.0, 0.0, 48.0]], "symbols": "As Mg Ge As As Mg Ge As As Mg Ge As As Mg Ge As As Mg Ge As As Mg Ge As As Mg Ge As As Mg Ge As La Pd Pd Pd La Pd Pd Pd La Pd Pd Pd La Pd Pd Pd La Pd Pd Pd La Pd Pd Pd", "substrate_atoms": 32, "positions_from_the_learned_potential_A": [[3.68, 4.07, 7.35], [5.73, 3.31, 8.69], [3.32, 5.51, 9.06], [1.44, 4.6, 10.24], [4.55, 1.36, 10.13], [2.98, 2.93, 11.57], [0.0, 0.03, 11.65], [1.34, 1.49, 13.0], [4.61, 4.46, 13.0], [2.97, 0.0, 14.38], [0.0, 2.97, 14.38], [4.46, 1.63, 15.77], [1.49, 4.31, 15.77], [0.0, 0.0, 17.15], [2.97, 2.97, 17.15], [4.31, 4.46, 18.54], [1.63, 1.49, 18.54], [0.0, 2.97, 19.92], [2.97, 0.0, 19.92], [1.49, 4.61, 21.3], [4.46, 1.34, 21.3], [2.97, 2.97, 22.69], [0.0, 0.0, 22.69], [1.37, 1.46, 24.07], [4.58, 4.49, 24.07], [2.97, 5.94, 25.55], [0.0, 2.97, 25.37], [4.49, 1.69, 26.82], [1.45, 4.25, 26.82], [5.94, 5.93, 28.22], [2.98, 2.97, 28.37], [2.97, 5.94, 28.99], [0.01, 5.94, 40.65], [0.01, 2.96, 40.26], [1.49, 4.45, 38.46], [4.46, 4.44, 38.46], [5.94, 5.93, 36.34], [0.0, 2.96, 36.35], [1.49, 4.45, 34.26], [4.45, 4.44, 34.26], [5.94, 5.93, 32.21], [5.94, 2.96, 32.19], [1.34, 4.43, 30.09], [4.46, 4.32, 29.98], [2.98, 2.97, 40.65], [2.98, 5.93, 40.26], [4.46, 1.48, 38.46], [1.49, 1.47, 38.46], [2.97, 2.96, 36.34], [2.97, 5.93, 36.35], [4.45, 1.47, 34.27], [1.49, 1.47, 34.26], [2.97, 2.96, 32.2], [2.97, 5.94, 32.16], [4.6, 1.51, 30.09], [1.47, 1.63, 29.96]], "relaxed_positions_A": [[3.68, 4.07, 7.35], [5.73, 3.31, 8.69], [3.32, 5.51, 9.06], [1.44, 4.6, 10.24], [4.55, 1.36, 10.13], [2.98, 2.93, 11.57], [0.0, 0.03, 11.65], [1.34, 1.49, 13.0], [4.61, 4.46, 13.0], [2.97, 0.0, 14.38], [0.0, 2.97, 14.38], [4.46, 1.63, 15.77], [1.49, 4.31, 15.77], [0.0, 0.0, 17.15], [2.97, 2.97, 17.15], [4.31, 4.46, 18.54], [1.63, 1.49, 18.54], [0.0, 2.97, 19.92], [2.97, 0.0, 19.92], [1.49, 4.61, 21.3], [4.46, 1.34, 21.3], [2.97, 2.97, 22.69], [0.0, 0.0, 22.69], [1.36, 1.46, 24.07], [4.58, 4.49, 24.07], [2.97, 5.94, 25.56], [-0.0, 2.97, 25.38], [4.5, 1.69, 26.84], [1.44, 4.25, 26.84], [5.94, 5.94, 28.25], [2.97, 2.97, 28.37], [2.97, 5.94, 29.02], [0.01, 5.94, 40.66], [0.01, 2.97, 40.27], [1.49, 4.46, 38.47], [4.46, 4.45, 38.47], [5.94, 5.94, 36.34], [-0.0, 2.97, 36.36], [1.49, 4.46, 34.27], [4.45, 4.45, 34.27], [5.94, 5.94, 32.22], [5.94, 2.97, 32.19], [1.35, 4.4, 30.09], [4.46, 4.33, 29.98], [2.98, 2.97, 40.66], [2.98, 5.94, 40.27], [4.46, 1.48, 38.47], [1.49, 1.48, 38.47], [2.97, 2.97, 36.34], [2.97, 5.94, 36.36], [4.45, 1.48, 34.27], [1.49, 1.48, 34.27], [2.97, 2.97, 32.2], [2.97, 5.94, 32.17], [4.58, 1.55, 30.09], [1.47, 1.62, 29.97]], "largest_force_eV_per_A": 0.019}, "notes_on_the_results": {"warnings": ["MgGeAs₂'s bare levels, and so the dipole, are those of its partly filled plane, and may be far from a real surface's. So may the line-up, where the crystals hardly bond.", "The joined cell has rearranged, moving an atom of As in MgGeAs₂ by 2.1 Å, and another search could end elsewhere."]}, "run_times": ["structure search with the learned potential PET-MAD and D3 (56 atoms): 92 s on 16 vCPUs (AMD EPYC).", "r²SCAN+rVV10 potentials and edges of a bulk crystal in our DFT code (8 atoms): 6 s on 16 vCPUs (AMD EPYC).", "HSE06 band edges of a bulk crystal in our DFT code (8 atoms): 21 s on 16 vCPUs (AMD EPYC).", "r²SCAN+rVV10 relaxation of a slab in our DFT code, 5 runs (24 to 56 atoms): 32 to 261 s each on 16 vCPUs (AMD EPYC, Intel Xeon).", "r²SCAN+rVV10 single point of a slab in our DFT code, 5 runs (24 to 56 atoms): 34 to 212 s each on 16 vCPUs (AMD EPYC, Intel Xeon)."]}